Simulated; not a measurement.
{"material": "P4₂/mnm Bi₂MgO₆(110) on P4mm BaTiO₃(110)", "family": "junctions of semiconductors and insulators", "design": {"substrate": "BaTiO3", "film": "Bi2MgO6", "fit": 1}, "method": "One abrupt interface between two stoichiometric slabs in vacuum, at 0 K, with the film strained to the substrate. Indices are on the axes of each space group's standard setting. Each crystal was relaxed beforehand in r²SCAN+rVV10 in VASP. The learned potential PET-MAD ranked its faces and endings, and with D3 chose the arrangement, and but for magnetic metals and some other magnets set the film's thinning and inner displacements and each slab's far face, which DFT holds as they are. r²SCAN+rVV10 in our DFT code (PAW, 480 eV, dipole correction) relaxed up to 6 Å on each side of the interface, and the same atoms of each slab alone, for up to three pairs of endings. The values are those of the pair with the highest work of separation less the cost of its two cuts, which is the potential's less what the bare slabs gain in DFT. Band edges are those of the unstrained bulk crystals in HSE06, plus any spin–orbit shift from r²SCAN in VASP, lined up by the atoms' potentials in each slab's middle, and followed to the interface along any field there.", "check_against_measurements": {"summary": "The valence offsets were compared with published measurements on 103 pairs, whatever face was measured, and the conduction offsets on 40, many of them derived from measured gaps. They were 0.91 and 0.93 eV off (root mean square). Half of the valence offsets were within 0.38 eV, but 19 missed by over 1 eV, and the worst by 3.9 eV. Sorted afterwards, those with a face that is said to be made neutral by a partly filled plane, or with a warning of a field, did no better than predicting no change, and those with a gap of over 6 eV were about 1.2 eV off. The work and the dipole are unchecked. About a fifth of the library was added after this comparison: most of its magnets, ordered alloys and semimetals, every crystal of over 24 atoms, and those with Pr, Nd or a noble gas.", "properties": {"valence offset": {"bar": "missed, with a mean error in a change of 0.92 eV, against a bar of 0.35 and 1.76 for predicting no change", "least_change_taken_as_resolved": "0.95 eV"}, "conduction offset": {"bar": "missed, with a mean error in a change of 0.70 eV, against a bar of 0.35 and 1.42 for predicting no change", "least_change_taken_as_resolved": "0.95 eV"}}}, "warnings": ["Spin–orbit coupling may close or invert Bi₂MgO₆'s gap, which these edges don't allow for, so they may be out by a few tenths of an eV.", "Nothing tests how far the two crystals would react in time, or whether this interface could be grown. Other faces, endings or oxygen contents can give very different values."], "caution": "Some of these results are doubtful; see the notes after them.", "substrate": {"formula": "BaTiO3", "space_group": "P4mm", "lattice_lengths_A": [3.976, 3.976, 4.038], "face": "(110)", "cells_in_the_ending": 1, "outer_planes_before_relaxing": "O, BaTiO at 1.4 Å, O₂ at 2.8 Å (the cut goes through a plane of O₂, and leaves it partly filled, with O)", "on_the_relaxed_bare_face": "each element's outermost atom lies at a depth of 0.0 Å for O, 1.0 Å for Ba and 1.2 Å for Ti", "hse06_gap_eV": 3.28, "r2scan_rvv10_gap_without_spin_orbit_coupling_eV": 2.21, "spin_orbit_coupling_included": true, "bare_ionisation_energy_eV": 6.91, "bare_electron_affinity_eV": 3.62}, "film": {"formula": "Bi2MgO6", "space_group": "P4_2/mnm", "lattice_lengths_A": [4.826, 4.826, 9.764], "face": "(110)", "cells_in_the_ending": 1, "outer_planes_before_relaxing": "O₃, Bi₄Mg₂O₆ at 1.4 Å, O₃ at 2.7 Å", "on_the_relaxed_bare_face": "each element's outermost atom lies at a depth of 0.0 Å for O, 1.3 Å for Bi and 1.3 Å for Mg", "note": "The lattice lengths are the unstrained crystal's, and the bare levels the strained film's.", "hse06_gap_eV": 1.07, "r2scan_rvv10_gap_without_spin_orbit_coupling_eV": 0.1, "spin_orbit_coupling_included": true, "bare_ionisation_energy_eV": 8.8, "bare_electron_affinity_eV": 7.73}, "fit": "1 cell of Bi₂MgO₆(110) on 3 of BaTiO₃(110), with [1-10] along [1-11], in 68.1 Å² and 231 atoms; the film is strained by +1.9% and +0.3% in the plane and −0.1% along its normal", "values": {"valence_offset_eV": -0.4, "conduction_offset_eV": -2.61, "work_of_separation_J_per_m2": 1.51, "shortest_distance_across_A": 2.1, "interface_dipole_eV": 1.49, "alignment": "staggered (type II), with the lower conduction edge in Bi₂MgO₆ and the higher valence edge in BaTiO₃"}, "standard_errors": {"valence_offset_eV": 0.2, "conduction_offset_eV": 0.2, "interface_dipole_eV": 0.2}, "definitions": {"valence_offset_eV": "The film's valence edge less the substrate's.", "conduction_offset_eV": "The film's conduction edge less the substrate's.", "work_of_separation_J_per_m2": "The energy to part the interface into two relaxed slabs, with the film still strained.", "shortest_distance_across_A": "The shortest distance between an atom of the substrate and one of the film.", "interface_dipole_eV": "How far joining raises the film's levels against the substrate's, from where a common vacuum level puts them.", "standard_errors": "Rough allowances for tied endings, a field in a slab, charge in r²SCAN's bands or a semimetal's gap on the k-mesh. They aren't statistical, and leave out the method's own error."}, "search": ["the learned potential PET-MAD, with D3's dispersion, relaxed 32 placings, and has a work of separation of 1.62 J/m² for this one", "BaTiO₃ ends, before relaxing and in one cell of its face, in O, BaTiO at 1.4 Å, O₂ at 2.8 Å (the cut goes through a plane of O₂, and leaves it partly filled, with O)", "Bi₂MgO₆ ends, before relaxing and in one cell of its face, in O₃, Bi₄Mg₂O₆ at 1.4 Å, O₃ at 2.7 Å"], "other_endings": [], "bonding": "shortest distance across 2.10 Å (Bi–O, the film's atom first); contacts within 1.17 times their covalent radii and 0.7 Å of both atoms' shortest: Bi–O 2.9 per nm² at 2.10–2.11 Å, O–Ti 1.5 per nm² at 2.11 Å, O–Ba 2.9 per nm² at 2.51–2.58 Å, Mg–Ba 1.5 per nm² at 3.45 Å", "structure": {"cell_A": [[4.038, 5.623, 0.0], [-8.076, 5.623, 0.0], [0.0, 0.0, 57.6]], "symbols": "O Ba Ti O O O Ba Ti O O O Ba Ti O O O Ba Ti O O O Ba Ti O O O Ba Ti O O O Ba Ti O O O Ba Ti O O O Ba Ti O O O Ba Ti O O O Ba Ti O O O Ba Ti O O O Ba Ti O O O Ba Ti O O O Ba Ti O O O Ba Ti O O O Ba Ti O O O Ba Ti O O O Ba Ti O O O Ba Ti O O O Ba Ti O O O O O Bi Bi Bi Bi Mg Mg O O O O O O O O O O O O Bi Bi Bi Bi Mg Mg O O O O O O O O O O O O Bi Bi Bi Bi Mg Mg O O O O O O O O O O O O Bi Bi Bi Bi Mg Mg O O O O O O O O O O O O Bi Bi Bi Bi Mg Mg O O O O O O O O O O O O Bi Bi Bi Bi Mg Mg O O O O O O O O O O O O Bi Bi Bi Bi Mg Mg O O O O O O O O O", "substrate_atoms": 105, "positions_from_the_learned_potential_A": [[-2.06, 7.02, 7.07], [-4.04, 5.62, 8.09], [-1.98, 8.22, 8.33], [-4.11, 2.93, 8.25], [-6.12, 4.35, 9.58], [-2.05, 7.08, 9.74], [-4.02, 8.41, 11.09], [-1.93, 5.54, 11.05], [-0.09, 5.61, 11.04], [-2.06, 7.03, 12.47], [-2.06, 9.84, 12.47], [-4.03, 5.62, 13.88], [-1.95, 8.43, 13.88], [-0.08, 8.43, 13.88], [-2.06, 9.84, 15.28], [-2.06, 7.03, 15.28], [-4.03, 8.43, 16.69], [-1.95, 5.62, 16.69], [-0.08, 5.62, 16.69], [-2.06, 7.03, 18.1], [-2.06, 9.84, 18.1], [-4.03, 5.62, 19.5], [-1.95, 8.43, 19.5], [-0.08, 8.43, 19.5], [-2.06, 9.85, 20.91], [-2.07, 7.07, 20.86], [-4.01, 8.46, 22.26], [-1.89, 5.54, 22.35], [-0.07, 5.62, 22.23], [-1.98, 7.04, 23.71], [-6.07, 4.26, 23.83], [-3.98, 5.72, 25.14], [-1.83, 8.35, 24.94], [-0.01, 8.43, 25.07], [-2.3, 7.51, 26.49], [-6.1, 7.02, 7.07], [-4.04, 11.24, 8.09], [-6.02, 8.22, 8.33], [-4.11, 8.55, 8.25], [1.96, 4.35, 9.58], [-6.09, 7.08, 9.74], [0.02, 2.79, 11.09], [-5.97, 5.54, 11.05], [-4.13, 5.61, 11.04], [-6.1, 7.03, 12.47], [1.97, 4.22, 12.47], [-8.06, 5.62, 13.88], [-5.99, 8.43, 13.88], [-4.12, 8.43, 13.88], [1.97, 4.22, 15.28], [-6.1, 7.03, 15.28], [0.01, 2.81, 16.69], [-5.99, 5.62, 16.69], [-4.12, 5.62, 16.69], [-6.1, 7.03, 18.1], [1.97, 4.22, 18.1], [-8.06, 5.62, 19.5], [-5.99, 8.43, 19.5], [-4.12, 8.43, 19.5], [1.97, 4.16, 20.86], [-6.11, 7.02, 20.92], [-0.0, 2.81, 22.34], [-5.99, 5.67, 22.34], [-4.15, 5.65, 22.32], [-6.17, 6.96, 23.79], [1.89, 4.28, 23.74], [-3.97, 11.14, 25.36], [2.05, 2.94, 24.99], [-4.21, 8.4, 24.89], [2.13, 3.93, 26.53], [1.97, 7.02, 7.07], [-0.0, 5.62, 8.09], [-1.98, 2.59, 8.33], [-0.07, 2.93, 8.25], [-2.08, 4.35, 9.58], [-2.05, 1.46, 9.74], [0.02, 8.41, 11.09], [2.1, 5.54, 11.05], [3.95, 5.61, 11.04], [1.97, 7.03, 12.47], [-2.06, 4.22, 12.47], [0.01, 5.62, 13.88], [-1.95, 2.81, 13.88], [-0.08, 2.81, 13.88], [-2.06, 4.22, 15.28], [1.97, 7.03, 15.28], [-4.03, 2.81, 16.69], [2.09, 5.62, 16.69], [3.95, 5.62, 16.69], [1.97, 7.03, 18.1], [-2.06, 4.22, 18.1], [0.01, 5.62, 19.5], [-1.95, 2.81, 19.5], [-0.08, 2.81, 19.5], [-2.07, 4.21, 20.9], [1.98, 7.02, 20.82], [-4.0, 2.83, 22.27], [2.08, 5.69, 22.35], [3.93, 5.6, 22.31], [-2.07, 1.47, 23.5], [-2.06, 4.35, 23.73], [-0.18, 5.37, 25.74], [-2.02, 2.52, 25.24], [-0.13, 2.79, 25.05], [1.93, 6.64, 26.04], [-2.0, 3.11, 50.53], [0.67, 1.24, 50.43], [-4.67, 4.98, 50.43], [2.68, 4.06, 49.02], [-2.64, 7.79, 49.02], [-3.36, 4.05, 49.26], [-0.64, 2.17, 49.25], [0.02, 5.93, 49.0], [-6.04, 5.92, 49.27], [-4.78, 7.66, 49.35], [-3.26, 9.81, 49.36], [-2.05, 5.81, 49.26], [2.09, 6.04, 49.26], [-0.57, 7.89, 49.26], [0.61, 3.96, 49.25], [-4.68, 4.98, 47.82], [0.68, 1.24, 47.81], [-2.0, 3.11, 47.86], [0.03, 5.93, 47.02], [2.75, 4.04, 46.99], [-2.69, 7.82, 46.99], [0.7, 1.24, 45.72], [-4.68, 5.0, 45.72], [-1.32, 6.86, 45.66], [1.37, 5.0, 45.66], [-2.0, 3.12, 45.75], [-4.02, 8.74, 45.65], [-6.82, 4.81, 45.69], [-5.25, 7.04, 45.69], [-4.12, 2.94, 45.71], [0.13, 3.29, 45.72], [-2.55, 5.14, 45.72], [-1.44, 1.09, 45.71], [-2.68, 7.79, 44.4], [2.74, 4.07, 44.4], [0.02, 5.93, 44.36], [-1.99, 3.12, 43.64], [0.72, 1.26, 43.6], [-4.7, 4.98, 43.6], [2.71, 4.05, 42.29], [-2.66, 7.81, 42.29], [-3.35, 4.05, 42.29], [-0.65, 2.18, 42.29], [0.03, 5.93, 42.29], [-6.03, 5.93, 42.29], [-4.8, 7.64, 42.29], [-3.23, 9.84, 42.29], [-2.1, 5.78, 42.3], [2.15, 6.08, 42.29], [-0.55, 7.95, 42.3], [0.6, 3.91, 42.29], [-4.7, 4.98, 40.99], [0.72, 1.26, 40.99], [-1.99, 3.12, 40.95], [0.03, 5.93, 40.23], [2.73, 4.07, 40.19], [-2.68, 7.79, 40.19], [0.69, 1.24, 38.88], [-4.68, 5.0, 38.88], [-1.33, 6.87, 38.88], [1.37, 5.0, 38.88], [-1.99, 3.12, 38.88], [-4.01, 8.74, 38.88], [-6.82, 4.83, 38.88], [-5.25, 7.03, 38.88], [-4.11, 2.97, 38.89], [0.13, 3.27, 38.88], [-2.57, 5.14, 38.89], [-1.42, 1.1, 38.88], [-2.68, 7.79, 37.58], [2.74, 4.07, 37.58], [0.02, 5.93, 37.54], [-1.99, 3.12, 36.82], [0.72, 1.26, 36.78], [-4.7, 4.98, 36.78], [2.71, 4.05, 35.47], [-2.66, 7.81, 35.47], [-3.35, 4.05, 35.47], [-0.65, 2.18, 35.47], [0.03, 5.93, 35.47], [-6.03, 5.93, 35.47], [-4.8, 7.64, 35.47], [-3.23, 9.84, 35.47], [-2.1, 5.78, 35.48], [2.15, 6.08, 35.47], [-0.55, 7.95, 35.48], [0.6, 3.91, 35.47], [-4.7, 4.98, 34.17], [0.72, 1.26, 34.17], [-1.99, 3.12, 34.13], [0.03, 5.93, 33.41], [2.73, 4.07, 33.37], [-2.68, 7.79, 33.37], [0.7, 1.25, 32.06], [-4.69, 4.99, 32.07], [-1.34, 6.88, 32.11], [1.39, 4.99, 32.1], [-2.0, 3.12, 32.06], [-4.01, 8.74, 32.04], [-6.82, 4.82, 32.04], [-5.24, 7.03, 32.05], [-4.11, 2.96, 32.04], [0.12, 3.28, 32.04], [-2.56, 5.14, 32.0], [-1.42, 1.09, 32.02], [-2.63, 7.84, 30.69], [2.69, 4.0, 30.71], [0.02, 5.94, 30.83], [-2.02, 3.08, 29.84], [0.72, 1.27, 29.96], [-4.72, 4.97, 29.96], [2.62, 3.97, 28.61], [-2.6, 7.82, 28.59], [-3.39, 4.1, 28.59], [-0.6, 2.15, 28.57], [0.07, 5.98, 28.97], [-6.03, 5.92, 28.66], [-4.73, 7.59, 28.51], [-3.32, 9.84, 28.32], [-2.03, 5.78, 28.59], [2.14, 6.05, 28.67], [-0.46, 7.89, 28.57], [0.48, 4.0, 28.64], [-4.79, 4.89, 27.33], [0.8, 1.32, 27.34], [-1.94, 3.44, 27.07]], "relaxed_positions_A": [[-2.06, 7.02, 7.07], [-4.04, 5.62, 8.09], [-1.98, 8.22, 8.33], [-4.11, 2.93, 8.25], [-6.12, 4.35, 9.58], [-2.05, 7.08, 9.74], [-4.02, 8.41, 11.09], [-1.93, 5.54, 11.05], [-0.09, 5.61, 11.04], [-2.06, 7.03, 12.47], [-2.06, 9.84, 12.47], [-4.03, 5.62, 13.88], [-1.95, 8.43, 13.88], [-0.08, 8.43, 13.88], [-2.06, 9.84, 15.28], [-2.06, 7.03, 15.28], [-4.03, 8.43, 16.69], [-1.95, 5.62, 16.69], [-0.08, 5.62, 16.69], [-2.06, 7.03, 18.1], [-2.06, 9.84, 18.1], [-4.03, 5.62, 19.5], [-1.95, 8.43, 19.5], [-0.08, 8.43, 19.5], [-2.06, 9.86, 20.95], [-2.07, 7.07, 20.89], [-4.02, 8.45, 22.26], [-1.9, 5.54, 22.33], [-0.07, 5.61, 22.28], [-1.99, 7.03, 23.73], [-6.07, 4.26, 23.85], [-3.99, 5.69, 25.12], [-1.87, 8.35, 24.95], [-0.03, 8.44, 25.1], [-2.31, 7.46, 26.53], [-6.1, 7.02, 7.07], [-4.04, 11.24, 8.09], [-6.02, 8.22, 8.33], [-4.11, 8.55, 8.25], [1.96, 4.35, 9.58], [-6.09, 7.08, 9.74], [0.02, 2.79, 11.09], [-5.97, 5.54, 11.05], [-4.13, 5.61, 11.04], [-6.1, 7.03, 12.47], [1.97, 4.22, 12.47], [-8.06, 5.62, 13.88], [-5.99, 8.43, 13.88], [-4.12, 8.43, 13.88], [1.97, 4.22, 15.28], [-6.1, 7.03, 15.28], [0.01, 2.81, 16.69], [-5.99, 5.62, 16.69], [-4.12, 5.62, 16.69], [-6.1, 7.03, 18.1], [1.97, 4.22, 18.1], [-8.06, 5.62, 19.5], [-5.99, 8.43, 19.5], [-4.12, 8.43, 19.5], [1.98, 4.18, 20.89], [-6.11, 7.02, 20.96], [-0.01, 2.8, 22.35], [-5.99, 5.65, 22.31], [-4.15, 5.65, 22.33], [-6.14, 6.97, 23.84], [1.9, 4.27, 23.77], [-3.99, 11.17, 25.32], [2.07, 2.92, 24.99], [-4.18, 8.42, 24.92], [2.14, 3.95, 26.55], [1.97, 7.02, 7.07], [-0.0, 5.62, 8.09], [-1.98, 2.59, 8.33], [-0.07, 2.93, 8.25], [-2.08, 4.35, 9.58], [-2.05, 1.46, 9.74], [0.02, 8.41, 11.09], [2.1, 5.54, 11.05], [3.95, 5.61, 11.04], [1.97, 7.03, 12.47], [-2.06, 4.22, 12.47], [0.01, 5.62, 13.88], [-1.95, 2.81, 13.88], [-0.08, 2.81, 13.88], [-2.06, 4.22, 15.28], [1.97, 7.03, 15.28], [-4.03, 2.81, 16.69], [2.09, 5.62, 16.69], [3.95, 5.62, 16.69], [1.97, 7.03, 18.1], [-2.06, 4.22, 18.1], [0.01, 5.62, 19.5], [-1.95, 2.81, 19.5], [-0.08, 2.81, 19.5], [-2.07, 4.21, 20.92], [1.98, 7.01, 20.86], [-4.01, 2.81, 22.29], [2.08, 5.68, 22.31], [3.94, 5.6, 22.34], [-2.09, 1.44, 23.54], [-2.08, 4.35, 23.73], [-0.15, 5.41, 25.53], [-2.02, 2.52, 25.22], [-0.15, 2.79, 25.06], [1.93, 6.68, 26.1], [-2.01, 3.12, 50.52], [0.66, 1.25, 50.43], [-4.68, 4.98, 50.43], [2.67, 4.06, 49.01], [-2.65, 7.79, 49.01], [-3.37, 4.06, 49.25], [-0.65, 2.18, 49.25], [0.01, 5.93, 48.99], [-6.05, 5.93, 49.26], [-4.8, 7.66, 49.34], [-3.27, 9.81, 49.36], [-2.07, 5.81, 49.25], [2.08, 6.04, 49.26], [-0.58, 7.89, 49.26], [0.59, 3.96, 49.24], [-4.69, 4.99, 47.81], [0.67, 1.24, 47.81], [-2.01, 3.12, 47.85], [0.01, 5.94, 47.01], [2.73, 4.04, 46.98], [-2.71, 7.83, 46.98], [0.68, 1.24, 45.72], [-4.7, 5.0, 45.72], [-1.34, 6.86, 45.65], [1.36, 5.01, 45.65], [-2.01, 3.12, 45.74], [-4.03, 8.74, 45.65], [-6.83, 4.82, 45.68], [-5.26, 7.05, 45.69], [-4.13, 2.95, 45.71], [0.12, 3.3, 45.71], [-2.56, 5.15, 45.72], [-1.46, 1.1, 45.71], [-2.7, 7.8, 44.39], [2.72, 4.08, 44.39], [0.01, 5.94, 44.35], [-2.0, 3.12, 43.63], [0.7, 1.26, 43.59], [-4.71, 4.99, 43.6], [2.7, 4.06, 42.29], [-2.67, 7.81, 42.29], [-3.36, 4.06, 42.29], [-0.66, 2.19, 42.29], [0.01, 5.94, 42.29], [-6.05, 5.94, 42.29], [-4.81, 7.64, 42.29], [-3.24, 9.85, 42.29], [-2.11, 5.78, 42.29], [2.13, 6.08, 42.29], [-0.56, 7.96, 42.29], [0.58, 3.91, 42.29], [-4.72, 4.99, 40.98], [0.7, 1.26, 40.98], [-2.01, 3.13, 40.94], [0.01, 5.94, 40.22], [2.72, 4.07, 40.18], [-2.7, 7.8, 40.19], [0.68, 1.25, 38.88], [-4.69, 5.0, 38.88], [-1.34, 6.87, 38.88], [1.36, 5.0, 38.88], [-2.01, 3.13, 38.88], [-4.03, 8.75, 38.88], [-6.83, 4.83, 38.88], [-5.26, 7.04, 38.88], [-4.13, 2.97, 38.88], [0.11, 3.27, 38.88], [-2.58, 5.15, 38.88], [-1.43, 1.1, 38.88], [-2.7, 7.8, 37.57], [2.72, 4.08, 37.57], [0.01, 5.94, 37.53], [-2.0, 3.12, 36.81], [0.7, 1.26, 36.77], [-4.71, 4.99, 36.78], [2.7, 4.06, 35.47], [-2.67, 7.81, 35.47], [-3.36, 4.06, 35.47], [-0.66, 2.19, 35.47], [0.01, 5.94, 35.47], [-6.05, 5.94, 35.47], [-4.81, 7.64, 35.47], [-3.24, 9.85, 35.47], [-2.11, 5.78, 35.47], [2.13, 6.08, 35.47], [-0.56, 7.96, 35.47], [0.58, 3.91, 35.47], [-4.72, 4.99, 34.16], [0.7, 1.26, 34.16], [-2.01, 3.13, 34.12], [0.01, 5.94, 33.4], [2.72, 4.07, 33.36], [-2.7, 7.8, 33.37], [0.68, 1.26, 32.05], [-4.7, 5.0, 32.06], [-1.35, 6.88, 32.09], [1.38, 5.0, 32.09], [-2.01, 3.12, 32.02], [-4.02, 8.75, 32.03], [-6.83, 4.83, 32.06], [-5.25, 7.04, 32.07], [-4.12, 2.96, 32.07], [0.11, 3.3, 32.07], [-2.57, 5.15, 32.03], [-1.44, 1.1, 32.06], [-2.64, 7.86, 30.7], [2.68, 4.02, 30.71], [0.02, 5.95, 30.82], [-2.03, 3.07, 29.85], [0.69, 1.29, 29.96], [-4.73, 4.96, 29.98], [2.6, 3.98, 28.6], [-2.61, 7.82, 28.58], [-3.39, 4.1, 28.59], [-0.64, 2.17, 28.53], [0.05, 5.98, 28.93], [-6.05, 5.93, 28.68], [-4.76, 7.6, 28.57], [-3.32, 9.84, 28.35], [-2.05, 5.79, 28.69], [2.13, 6.06, 28.72], [-0.48, 7.91, 28.61], [0.47, 4.0, 28.69], [-4.79, 4.93, 27.37], [0.79, 1.32, 27.36], [-1.92, 3.48, 27.1]], "largest_force_eV_per_A": 0.041}, "notes_on_the_results": {"warnings": ["BaTiO₃'s bare levels, and so the dipole, are those of its partly filled plane, and may be far from a real surface's. So may the line-up, where the crystals hardly bond.", "In r²SCAN's narrower gaps the two crystals' bands overlap, so charge that passes between them may make the offsets too small.", "The joined cell has rearranged, moving an atom of O in BaTiO₃ by 2.5 Å, and another search could end elsewhere."]}, "run_times": ["structure search with the learned potential PET-MAD and D3 (231 atoms): 579 s on 16 vCPUs (AMD EPYC).", "r²SCAN+rVV10 potentials and edges of a bulk crystal in our DFT code, 2 runs (5 to 18 atoms): 6 to 7 s each on 16 vCPUs (AMD EPYC, Intel Xeon).", "HSE06 band edges of a bulk crystal in our DFT code, 2 runs (5 to 18 atoms): 12 to 14 s each on 16 vCPUs (AMD EPYC, Intel Xeon).", "r²SCAN+rVV10 relaxation of a slab in our DFT code, 3 runs (105 to 231 atoms): 125 to 1,020 s each on 16 vCPUs (Intel Xeon).", "r²SCAN+rVV10 single point of a slab in our DFT code, 3 runs (105 to 231 atoms): 97 to 289 s each on 16 vCPUs (Intel Xeon)."]}